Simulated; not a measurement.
{"series": "Wet etching of SiH₂(GeH₃)–GeH₃ by HF₂⁻", "what_changes": "the number of explicit waters", "about": "These values are gathered from the members' own records, and the series may have further members that aren't given here. A pair of members is compared in the methods that have both. The methods disagree on it if two put it in opposite orders, each by more than any stated margin, and it's otherwise too close to tell if one is within that margin. Signs are counted likewise. A percentage is null where the mean size is within the margin. Agreement between methods doesn't show that they're right.", "quantities": [{"quantity": "the free-energy barrier at 25 °C, in kJ/mol, as the largest rise from the separate reactants, their complex or an intermediate", "methods_and_checks": ["Each cluster is a free molecule, whose name gives the bond that breaks after a dash, or as atoms 1 and 2 of its SMILES, and one step's rate isn't a film's etch rate. The functionals' values are def2-TZVPD single points by PySCF 2.15.1, in SMD water unless another continuum is named, on B3LYP-D4's structures, which a learned potential proposed, and with B3LYP-D4's vibrations. Any CCSD(T) is Psi4 1.11's DLPNO, with MP2's correction to the basis limit and ωB97M-V's solvation. The separate reactants are the cluster alone, and the etchant with its waters, each at 1 mol/L but for water, which is pure. Every method's barrier is along the path whose top is the lowest found by ωB97M-V, though it may start from a minimum beside that path, and every method's highest free energy is on that same path, which needn't be the lowest by the other methods. These calculations missed their check against measurements. ωB97M-V's barriers are 13 kJ/mol (17%) off on average for molecules in water, and order 49 of 53 clearly different pairs rightly, but its differences are about as far off as the measured ones are large. Against films' etch rates it's 27 kJ/mol (30%) off for Si, Ge and their compounds, and 44 (54%) too low for metals' oxides. It orders only 24 of 35 clear pairs of films rightly, and wrongly makes nitride faster than silica in dilute HF, and Ge slower than Si in H₂O₂.", {"for": ["no further water molecules", "1 further water molecule"], "about": "The continuum alone hydrates a small ion too weakly, so with few waters the separate reactants lie too high, by tens of kJ/mol where there are none, and the levels above them are too low. The barrier can still be much higher, with so little water to carry a proton or hydrate the group that leaves."}], "members": [{"member": "no further water molecules", "note": "Associative.", "ωB97M-V": 62.2, "PBE0-D3(BJ)": 71.3, "r²SCAN-D4": 65.0, "LC-ωPBE-D3(BJ)": 86.7, "CCSD(T)": 62.7, "ωB97M-V in C-PCM": 60.5}, {"member": "1 further water molecule", "note": "Associative. Its record lists a doubt.", "ωB97M-V": 96.7, "PBE0-D3(BJ)": 101.7, "r²SCAN-D4": 87.1, "LC-ωPBE-D3(BJ)": 111.0, "CCSD(T)": 106.2, "ωB97M-V in C-PCM": 95.6}, {"member": "2 further water molecules", "note": "Associative.", "ωB97M-V": 89.7, "PBE0-D3(BJ)": 102.1, "r²SCAN-D4": 88.0, "LC-ωPBE-D3(BJ)": 112.8, "ωB97M-V in C-PCM": 91.7}, {"member": "3 further water molecules", "note": "Associative. Its record lists a doubt.", "ωB97M-V": 85.2, "PBE0-D3(BJ)": 94.1, "r²SCAN-D4": 85.0, "LC-ωPBE-D3(BJ)": 111.0, "CCSD(T)": 102.3, "ωB97M-V in C-PCM": 84.2}, {"member": "4 further water molecules", "note": "Associative.", "ωB97M-V": 88.6, "PBE0-D3(BJ)": 97.3, "r²SCAN-D4": 86.8, "LC-ωPBE-D3(BJ)": 114.0, "ωB97M-V in C-PCM": 86.8}, {"member": "6 further water molecules", "note": "Associative. Its record lists a doubt.", "ωB97M-V": 86.7, "PBE0-D3(BJ)": 93.5, "r²SCAN-D4": 90.2, "LC-ωPBE-D3(BJ)": 106.0, "ωB97M-V in C-PCM": 92.0}], "agreement": {"margin": 4.0, "all methods": {"on_each_member's_sign": {"agree": 6, "disagree": 0}, "on_each_pair's_order": {"agree": 5, "disagree": 2, "too_close_to_tell": 8}}, "PBE0-D3(BJ) against ωB97M-V": {"on_each_member's_sign": {"agree": 6, "disagree": 0}, "on_each_pair's_order": {"agree": 9, "disagree": 0, "too_close_to_tell": 6}, "mean_difference": 8.48, "mean_absolute_difference_as_percent_of_the_mean_size": 10.0, "mean_absolute_difference_in_changes_between_members_as_percent_of_their_mean_size": 23.5}, "r²SCAN-D4 against ωB97M-V": {"on_each_member's_sign": {"agree": 6, "disagree": 0}, "on_each_pair's_order": {"agree": 5, "disagree": 0, "too_close_to_tell": 10}, "mean_difference": -1.17, "mean_absolute_difference_as_percent_of_the_mean_size": 3.8, "mean_absolute_difference_in_changes_between_members_as_percent_of_their_mean_size": 43.0}, "LC-ωPBE-D3(BJ) against ωB97M-V": {"on_each_member's_sign": {"agree": 6, "disagree": 0}, "on_each_pair's_order": {"agree": 6, "disagree": 0, "too_close_to_tell": 9}, "mean_difference": 22.1, "mean_absolute_difference_as_percent_of_the_mean_size": 26.0, "mean_absolute_difference_in_changes_between_members_as_percent_of_their_mean_size": 41.1}, "ωB97M-V in C-PCM against ωB97M-V": {"on_each_member's_sign": {"agree": 6, "disagree": 0}, "on_each_pair's_order": {"agree": 8, "disagree": 0, "too_close_to_tell": 7}, "mean_difference": 0.283, "mean_absolute_difference_as_percent_of_the_mean_size": 2.5, "mean_absolute_difference_in_changes_between_members_as_percent_of_their_mean_size": 24.9}, "CCSD(T) against ωB97M-V": {"on_each_member's_sign": {"agree": 3, "disagree": 0}, "on_each_pair's_order": {"agree": 2, "disagree": 0, "too_close_to_tell": 1}, "mean_difference": 9.03, "mean_absolute_difference_as_percent_of_the_mean_size": 11.1, "mean_absolute_difference_in_changes_between_members_as_percent_of_their_mean_size": 48.1}}}, {"quantity": "the path's highest free energy above the separate reactants at 25 °C, in kJ/mol", "methods_and_checks": ["Each cluster is a free molecule, whose name gives the bond that breaks after a dash, or as atoms 1 and 2 of its SMILES, and one step's rate isn't a film's etch rate. The functionals' values are def2-TZVPD single points by PySCF 2.15.1, in SMD water unless another continuum is named, on B3LYP-D4's structures, which a learned potential proposed, and with B3LYP-D4's vibrations. Any CCSD(T) is Psi4 1.11's DLPNO, with MP2's correction to the basis limit and ωB97M-V's solvation. The separate reactants are the cluster alone, and the etchant with its waters, each at 1 mol/L but for water, which is pure. Every method's barrier is along the path whose top is the lowest found by ωB97M-V, though it may start from a minimum beside that path, and every method's highest free energy is on that same path, which needn't be the lowest by the other methods. These calculations missed their check against measurements. ωB97M-V's barriers are 13 kJ/mol (17%) off on average for molecules in water, and order 49 of 53 clearly different pairs rightly, but its differences are about as far off as the measured ones are large. Against films' etch rates it's 27 kJ/mol (30%) off for Si, Ge and their compounds, and 44 (54%) too low for metals' oxides. It orders only 24 of 35 clear pairs of films rightly, and wrongly makes nitride faster than silica in dilute HF, and Ge slower than Si in H₂O₂.", {"for": ["no further water molecules", "1 further water molecule"], "about": "The continuum alone hydrates a small ion too weakly, so with few waters the separate reactants lie too high, by tens of kJ/mol where there are none, and the levels above them are too low. The barrier can still be much higher, with so little water to carry a proton or hydrate the group that leaves."}], "members": [{"member": "no further water molecules", "ωB97M-V": 62.2, "PBE0-D3(BJ)": 71.3, "r²SCAN-D4": 65.0, "LC-ωPBE-D3(BJ)": 86.7, "CCSD(T)": 62.7, "ωB97M-V in C-PCM": 60.5}, {"member": "1 further water molecule", "ωB97M-V": 96.7, "PBE0-D3(BJ)": 101.7, "r²SCAN-D4": 87.1, "LC-ωPBE-D3(BJ)": 111.0, "CCSD(T)": 106.2, "ωB97M-V in C-PCM": 95.6}, {"member": "2 further water molecules", "ωB97M-V": 89.7, "PBE0-D3(BJ)": 102.1, "r²SCAN-D4": 88.0, "LC-ωPBE-D3(BJ)": 112.8, "ωB97M-V in C-PCM": 91.7}, {"member": "3 further water molecules", "ωB97M-V": 85.2, "PBE0-D3(BJ)": 94.1, "r²SCAN-D4": 85.0, "LC-ωPBE-D3(BJ)": 111.0, "CCSD(T)": 102.3, "ωB97M-V in C-PCM": 84.2}, {"member": "4 further water molecules", "ωB97M-V": 88.6, "PBE0-D3(BJ)": 97.3, "r²SCAN-D4": 86.8, "LC-ωPBE-D3(BJ)": 114.0, "ωB97M-V in C-PCM": 86.8}, {"member": "6 further water molecules", "ωB97M-V": 86.7, "PBE0-D3(BJ)": 93.5, "r²SCAN-D4": 90.2, "LC-ωPBE-D3(BJ)": 106.0, "ωB97M-V in C-PCM": 92.0}], "agreement": {"margin": 4.0, "all methods": {"on_each_member's_sign": {"agree": 6, "disagree": 0}, "on_each_pair's_order": {"agree": 5, "disagree": 2, "too_close_to_tell": 8}}, "PBE0-D3(BJ) against ωB97M-V": {"on_each_member's_sign": {"agree": 6, "disagree": 0}, "on_each_pair's_order": {"agree": 9, "disagree": 0, "too_close_to_tell": 6}, "mean_difference": 8.48, "mean_absolute_difference_as_percent_of_the_mean_size": 10.0, "mean_absolute_difference_in_changes_between_members_as_percent_of_their_mean_size": 23.5}, "r²SCAN-D4 against ωB97M-V": {"on_each_member's_sign": {"agree": 6, "disagree": 0}, "on_each_pair's_order": {"agree": 5, "disagree": 0, "too_close_to_tell": 10}, "mean_difference": -1.17, "mean_absolute_difference_as_percent_of_the_mean_size": 3.8, "mean_absolute_difference_in_changes_between_members_as_percent_of_their_mean_size": 43.0}, "LC-ωPBE-D3(BJ) against ωB97M-V": {"on_each_member's_sign": {"agree": 6, "disagree": 0}, "on_each_pair's_order": {"agree": 6, "disagree": 0, "too_close_to_tell": 9}, "mean_difference": 22.1, "mean_absolute_difference_as_percent_of_the_mean_size": 26.0, "mean_absolute_difference_in_changes_between_members_as_percent_of_their_mean_size": 41.1}, "ωB97M-V in C-PCM against ωB97M-V": {"on_each_member's_sign": {"agree": 6, "disagree": 0}, "on_each_pair's_order": {"agree": 8, "disagree": 0, "too_close_to_tell": 7}, "mean_difference": 0.283, "mean_absolute_difference_as_percent_of_the_mean_size": 2.5, "mean_absolute_difference_in_changes_between_members_as_percent_of_their_mean_size": 24.9}, "CCSD(T) against ωB97M-V": {"on_each_member's_sign": {"agree": 3, "disagree": 0}, "on_each_pair's_order": {"agree": 2, "disagree": 0, "too_close_to_tell": 1}, "mean_difference": 9.03, "mean_absolute_difference_as_percent_of_the_mean_size": 11.1, "mean_absolute_difference_in_changes_between_members_as_percent_of_their_mean_size": 48.1}}}]}